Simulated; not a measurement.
{"property": "how strain changes a point defect's energies", "host": "monoclinic HfO2", "formula": "HfO2", "defect": "F on a site of O paired with an interstitial N", "symbol": "F_O–N_i", "method": "Plane-wave PAW DFT, in a supercell of 144 sites with one k-point away from Γ, Gaussian smearing of 0.01 eV and no symmetry, at 0 K and without vibrations, dispersion or spin–orbit coupling. Each charge starts from its own lowest site, structure and spin, which a search of many sites, rebonded shapes and random moves had found in r²SCAN and HSE06, without strain and with an older build. HSE06 relaxed the atoms to 0.005 eV/Å without strain, and to 0.01 at each strain of the series. DD-r²SCAN and r²SCAN each moved the atoms again, without strain. Each method has its own lattice and elastic constants, and its cutoff's middle is 510 eV in HSE06, 570 eV in DD-r²SCAN and 570 eV in r²SCAN. DD-r²SCAN is a dielectric-dependent global hybrid on r²SCAN, whose 22.0% of exact exchange is the inverse of r²SCAN's optical permittivity. Each relaxed cell was searched for lower electronic states, with an open shell's net spin held. A strained one starts from the unstrained structure and magnetic order, so another form may come lower under strain. Dipoles come from the stress less the perfect supercell's, averaged over the defect's own symmetry. Charged formation energies have Kumagai and Oba's correction, with r²SCAN's static permittivity and its slope in the strain. Their dipoles take the band edge's own slope, in place of the program's estimated offset.", "known_error": "Against measurements, and as a share of their mean size, HSE06 missed the volumes of 12 dopants in Si, Ge, GaAs and diamond by 20% on average, the pressure shifts of 16 levels in Si, Ge, GaAs and InP by 19%, and the traceless dipoles of 6 defects in Si and diamond by 26%, with every clear sign right. Most of those levels' shifts are largely the band's own. No other host was checked, and so no oxide or nitride.", "definitions": "Strain and stress are positive in tension. The conventional cell's a lies along x and its b in the plane of x and y, and tensors are listed as xx, yy, zz, yz, xz and xy. The elastic dipole is minus the formation energy's slope in the strain, with the atoms' chemical potentials fixed. The relaxation volume is that energy's slope in the pressure, where 1 Å³ is 6.24 meV/GPa. It's the crystal's change of volume at a fixed number of sites. An atom's listed neighbours are only its nearest, and may leave out bonds that are over about a tenth longer. A charged defect's values depend on where its electrons go, and have the Fermi level tied to the valence band's top unless they name the conduction band. Where a strain splits either edge, dipoles and slopes take its mean, while the series takes the highest valence state and the lowest conduction one. Under biaxial strain the crystal is a film on the named plane with a free face, and under uniaxial stress a bar along the named direction with free sides, both by linear elasticity. The values hold only for the printed form and its copies under the host's symmetry. Any form on an unlike site or along an unlike bond wasn't strained, though it can lie close in energy and have slopes of the other sign.", "notes": ["At the charge +3: In the search this pair lay above its separated parts at every Fermi level, so it isn't bound, and would last only while they can't move.", "At the charge +2: In the search this pair lay above its separated parts at every Fermi level, so it isn't bound, and would last only while they can't move.", "By the search it can also take the charge -2 and +4, at which it wasn't strained.", "All the methods share a supercell and k-point that needn't have the host's symmetry. Where an unpaired electron has nearly equal orbitals to choose from, that can pick one or turn the dipole."], "host_crystal": {"space_group": "P2_1/c", "a_b_c_Å": {"HSE06": [5.127, 5.174, 5.302], "DD-r²SCAN": [5.102, 5.164, 5.274], "r²SCAN": [5.113, 5.182, 5.295]}, "β_in_HSE06_degrees": 99.6, "volume_per_atom_Å3": {"HSE06": 11.56, "DD-r²SCAN": 11.42, "r²SCAN": 11.53}, "bulk_modulus_GPa": {"HSE06": 209, "DD-r²SCAN": 202, "r²SCAN": 195}, "elastic_constants_in_HSE06_GPa": {"C11": 358, "C12": 180, "C13": 107, "C15": 45, "C22": 421, "C23": 174, "C25": -9, "C33": 305, "C35": 2, "C44": 97, "C46": -11, "C55": 101, "C66": 141}, "band_gap_eV": {"HSE06": 5.72, "DD-r²SCAN": 6.59, "r²SCAN": 4.59}, "gap_under_pressure_meV_per_GPa": {"HSE06": 0.4, "DD-r²SCAN": 7.8, "r²SCAN": 5.4}, "dipole_to_add_per_unit_charge_for_the_conduction_band_in_HSE06_eV": [0.9, 1.7, -2.1, 0.0, -2.7, 0.0]}, "states": [{"charge": 3, "net_spin_μB": 1, "structure_in_HSE06": {"point_group_within_0.04_Å": "1", "in_words": "One N lies between the sites, with 2 O at 1.34 to 1.35 Å. One F has 3 Hf at 2.14 to 2.31 Å, 1 N at 2.48 Å and 2 O at 2.50 to 2.54 Å, and lies 0.23 Å from a site of O, which in the perfect crystal has 3 neighbours at a mean 2.08 Å. The host's other largest moves are O by 0.45 Å, O by 0.41 Å and Hf by 0.31 Å. The largest moments, in μB, are 0.59 on N, 0.16 on O and 0.13 on O.", "nearest_atoms_Å": ["N 0.07 -1.03 -0.72", "F -0.07 0.99 0.72", "O 0.38 -0.17 -1.69", "O 0.70 -2.20 -0.98", "Hf 1.81 2.00 0.87", "Hf -1.25 -0.78 1.30", "Hf -0.88 1.68 -1.34", "O -2.26 0.38 -0.34", "O 0.95 2.50 -1.05", "Hf 2.42 -1.05 -1.85"]}, "Bader_charges_and_volumes_in_HSE06": "N +0.22 e and 7.6 Å³; F -0.81 e and 10.8 Å³; the perfect host's Hf +2.77 e and 9.8 Å³; the perfect host's O -1.39 e and 12.5 Å³", "elastic_dipole_eV": {"HSE06": [5.6, 13.7, 11.4, -1.3, 3.5, 3.7], "DD-r²SCAN": [4.2, 13.8, 8.7, -1.3, 3.7, 3.8], "r²SCAN": [4.8, 13.7, 9.2, -1.3, 3.5, 3.6]}, "relaxation_volume_Å3": {"HSE06": 6.7, "DD-r²SCAN": 4.9, "r²SCAN": 5.7}, "relaxation_volume_with_the_Fermi_level_at_the_conduction_band_Å3": {"HSE06": 6.9, "DD-r²SCAN": 8.7, "r²SCAN": 8.3}, "slopes_of_the_formation_energy": {"meV_per_%_of_biaxial_strain": {"(0 0 1)": {"HSE06": -76, "DD-r²SCAN": -86, "r²SCAN": -86}}, "meV_per_%_of_strain_under_uniaxial_stress": {"[1 0 0]": {"HSE06": 28, "DD-r²SCAN": 39, "r²SCAN": 32}}}}, {"charge": 2, "net_spin_μB": 0, "structure_in_HSE06": {"point_group_within_0.1_Å": "1", "in_words": "One F has 3 Hf at 2.14 to 2.30 Å, 1 N at 2.47 Å and 2 O at 2.50 to 2.53 Å, and lies 0.24 Å from a site of O, which in the perfect crystal has 3 neighbours at a mean 2.08 Å. One N lies between the sites, with 2 O at 1.43 to 1.48 Å and 1 Hf at 2.17 Å. The host's other largest moves are O by 0.35 Å and O by 0.33 Å.", "nearest_atoms_Å": ["N 0.29 -1.03 -0.67", "F -0.26 0.99 0.63", "O 0.51 -2.38 -1.10", "O 0.11 -0.22 -1.90", "Hf 2.11 -1.03 -1.85", "Hf 1.64 1.97 0.78", "Hf -1.37 -0.81 1.18", "Hf -1.04 1.61 -1.45", "O -2.42 0.35 -0.44", "O 0.78 2.47 -1.14"]}, "Bader_charges_and_volumes_in_HSE06": "F -0.81 e and 10.7 Å³; N -0.18 e and 8.7 Å³", "elastic_dipole_eV": {"HSE06": [4.0, 8.7, 6.0, -1.1, 5.6, 5.3], "DD-r²SCAN": [3.7, 8.7, 5.1, -1.3, 5.8, 5.6], "r²SCAN": [4.4, 9.0, 5.7, -1.3, 5.4, 5.4]}, "relaxation_volume_Å3": {"HSE06": 3.5, "DD-r²SCAN": 2.6, "r²SCAN": 3.4}, "relaxation_volume_with_the_Fermi_level_at_the_conduction_band_Å3": {"HSE06": 3.6, "DD-r²SCAN": 5.1, "r²SCAN": 5.1}, "slopes_of_the_formation_energy": {"meV_per_%_of_biaxial_strain": {"(0 0 1)": {"HSE06": -53, "DD-r²SCAN": -58, "r²SCAN": -63}}, "meV_per_%_of_strain_under_uniaxial_stress": {"[1 0 0]": {"HSE06": 28, "DD-r²SCAN": 31, "r²SCAN": 24}}}}, {"charge": 0, "net_spin_μB": 0, "structure_in_HSE06": {"point_group_within_0.1_Å": "1", "in_words": "One N has 1 O at 1.48 Å and 3 Hf at 2.10 to 2.14 Å, and lies 0.19 Å from a site of O, which in the perfect crystal has 3 neighbours at a mean 2.08 Å. One F has 3 Hf at 2.18 to 2.25 Å and 4 O at 2.29 to 2.53 Å, and lies 0.57 Å from a site of O, which in the perfect crystal has 3 neighbours at a mean 2.08 Å. One O lies between the sites, with 1 N at 1.48 Å and 2 Hf at 2.10 to 2.13 Å.", "nearest_atoms_Å": ["F -0.47 -0.05 1.75", "N 0.31 0.54 -1.36", "O 0.16 -0.56 -0.39", "Hf 1.44 -1.12 -1.96", "Hf -1.54 1.57 -1.54", "Hf 1.02 1.14 0.56", "Hf -1.94 -1.51 1.06", "Hf 0.58 -1.09 3.38", "O -0.66 0.36 4.13", "O -1.13 -2.15 2.93", "O 2.01 0.02 2.28"]}, "Bader_charges_and_volumes_in_HSE06": "N -0.98 e and 11.1 Å³; F -0.81 e and 10.4 Å³; O -0.90 e and 10.2 Å³", "elastic_dipole_eV": {"HSE06": [7.1, 4.4, 10.0, 0.9, 1.1, -2.3], "DD-r²SCAN": [7.5, 4.2, 11.1, 1.1, 1.1, -2.5], "r²SCAN": [7.5, 4.2, 10.9, 1.1, 1.0, -2.4]}, "relaxation_volume_Å3": {"HSE06": 6.1, "DD-r²SCAN": 7.1, "r²SCAN": 7.3}, "slopes_of_the_formation_energy": {"meV_per_%_of_biaxial_strain": {"(0 0 1)": {"HSE06": -19, "DD-r²SCAN": -8, "r²SCAN": -10}}, "meV_per_%_of_strain_under_uniaxial_stress": {"[1 0 0]": {"HSE06": -36, "DD-r²SCAN": -45, "r²SCAN": -44}}}}], "levels": [{"transition": "(+3/+2)", "above_the_valence_band_eV": {"HSE06": 1.88, "DD-r²SCAN": 2.32, "r²SCAN": 1.05}, "growth_of_its_distance_from_the_valence_band_meV_per_GPa": {"HSE06": -20, "DD-r²SCAN": -14, "r²SCAN": -14}, "growth_of_its_distance_from_the_conduction_band_meV_per_GPa": {"HSE06": 20, "DD-r²SCAN": 22, "r²SCAN": 20}}, {"transition": "(+2/0)", "above_the_valence_band_eV": {"HSE06": 2.23, "DD-r²SCAN": 2.64, "r²SCAN": 1.43}, "growth_of_its_distance_from_the_valence_band_meV_per_GPa": {"HSE06": 8, "DD-r²SCAN": 14, "r²SCAN": 12}, "growth_of_its_distance_from_the_conduction_band_meV_per_GPa": {"HSE06": -8, "DD-r²SCAN": -6, "r²SCAN": -7}}], "agreement_of_the_methods": "Each of the defect's volumes and slopes has 3 methods. Of the 15 that aren't close to zero, they agree on every sign, and their range is a median 24% of the largest size. They differ on the order of the charges' volumes.", "series_in_HSE06": {"hydrostatic_pressure": {"volume_change_%": [-1.5, 0.0, 1.5], "pressure_GPa": [3.05, 0.0, -3.16], "band_gap_eV": [5.732, 5.718, 5.723], "charge_+3": {"change_in_formation_energy_meV": [114, 0, -153], "the_same_at_the_conduction_band_meV": [155, 0, -139], "mean_distance_from_N_to_its_2_nearest_O_Å": [1.344, 1.345, 1.346], "mean_distance_from_F_to_its_3_nearest_Hf_Å": [2.212, 2.226]}, "charge_+2": {"change_in_formation_energy_meV": [64, 0, -80], "the_same_at_the_conduction_band_meV": [92, 0, -70], "mean_distance_from_F_to_its_3_nearest_Hf_Å": [2.207, 2.212, 2.219], "mean_distance_from_N_to_its_2_nearest_O_Å": [1.452, 1.455, 1.458]}, "charge_0": {"change_in_formation_energy_meV": [129, 0, -112], "mean_distance_from_N_to_its_1_nearest_O_Å": [1.478, 1.475, 1.473], "mean_distance_from_F_to_its_3_nearest_Hf_Å": [2.193, 2.209, 2.223]}, "(+3/+2)_above_the_valence_band_eV": [1.83, 1.879, 1.952], "(+2/0)_above_the_valence_band_eV": [2.261, 2.213]}, "biaxial_strain_on_(0 0 1)": {"strain_%": [-2.0, -1.0, 0.0, 1.0, 2.0], "stress_GPa": [-8.91, -4.41, 0.0, 4.24, 8.28], "volume_change_per_unit_strain": 1.08, "band_gap_eV": [5.882, 5.782, 5.718, 5.67, 5.63], "rise_of_the_valence_top_beyond_its_mean_slope_meV": [-37, -8, 0, -7, -28], "charge_+3": {"change_in_formation_energy_meV": [56, 52, 0, -92, -216], "the_same_at_the_conduction_band_meV": [547, 243, 0, -237, -480], "mean_distance_from_N_to_its_2_nearest_O_Å": [1.342, 1.344, 1.345, 1.346, 1.347], "mean_distance_from_F_to_its_3_nearest_Hf_Å": [2.199, 2.209, 2.228, 2.238]}, "charge_+2": {"change_in_formation_energy_meV": [62, 41, 0, -59, -133], "the_same_at_the_conduction_band_meV": [390, 169, 0, -155, -310], "mean_distance_from_F_to_its_3_nearest_Hf_Å": [2.193, 2.203, 2.212, 2.231], "mean_distance_from_N_to_its_2_nearest_O_Å": [1.448, 1.452, 1.455, 1.458, 1.46]}, "charge_0": {"change_in_formation_energy_meV": [46, 20, 0, -21, -48], "mean_distance_from_N_to_its_1_nearest_O_Å": [1.467, 1.472, 1.475, 1.478, 1.481], "mean_distance_from_F_to_its_3_nearest_Hf_Å": [2.208, 2.208, 2.209, 2.213]}, "(+3/+2)_above_the_valence_band_eV": [1.885, 1.868, 1.879, 1.912, 1.961]}, "uniaxial_stress_along_[1 0 0]": {"strain_%": [-1.0, 0.0, 1.0], "stress_GPa": [-2.48, 0.0, 2.59], "volume_change_per_unit_strain": 0.49, "band_gap_eV": [5.737, 5.718, 5.7], "charge_+3": {"change_in_formation_energy_meV": [-32, 0, 21], "the_same_at_the_conduction_band_meV": [24, 0, -34], "mean_distance_from_N_to_its_2_nearest_O_Å": [1.345, 1.345, 1.345], "mean_distance_from_F_to_its_3_nearest_Hf_Å": [2.219, 2.219]}, "charge_+2": {"change_in_formation_energy_meV": [-27, 0, 24], "the_same_at_the_conduction_band_meV": [10, 0, -12], "mean_distance_from_F_to_its_3_nearest_Hf_Å": [2.212, 2.212, 2.212], "mean_distance_from_N_to_its_2_nearest_O_Å": [1.454, 1.455, 1.457]}, "charge_0": {"change_in_formation_energy_meV": [38, 0, -34], "mean_distance_from_N_to_its_1_nearest_O_Å": [1.476, 1.475, 1.475], "mean_distance_from_F_to_its_3_nearest_Hf_Å": [2.202, 2.209, 2.215]}, "(+3/+2)_above_the_valence_band_eV": [1.883, 1.879, 1.882]}}, "run_times": ["HSE06 relaxation and search for lower states of the perfect supercell, in the DFT code (144 atoms): 42 s on one H200.", "HSE06 relaxation and search for lower states, in the DFT code, 3 runs (145 atoms): 36 to 53 s each on one H200.", "HSE06 relaxations and searches for lower states under strain of the perfect supercell, in the DFT code, 2 runs (144 atoms): 76 to 92 s each on one H200.", "HSE06 relaxations and searches for lower states under strain of the perfect supercell, in the DFT code (144 atoms): 138 s on one H100.", "HSE06 relaxations and searches for lower states under strain, in the DFT code, 3 runs (145 atoms): 233 to 321 s each on one H200.", "DD-r²SCAN relaxation and search for lower states of the perfect supercell, in the DFT code (144 atoms): 56 s on one H200.", "DD-r²SCAN relaxation and search for lower states, in the DFT code, 3 runs (145 atoms): 58 to 70 s each on one H200.", "r²SCAN relaxation and search for lower states of the perfect supercell, in the DFT code (144 atoms): 178 s on 16 vCPUs (AMD EPYC).", "r²SCAN relaxation and search for lower states, in the DFT code, 3 runs (145 atoms): 206 to 324 s each on 16 vCPUs (AMD EPYC)."]}